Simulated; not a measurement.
{"material": "Cm InGa₃N₄(010) [wurtzite (11-20)] on P-4m2 AlInAs₂(100) [zincblende (110)]", "family": "junctions of semiconductors and insulators", "design": {"substrate": "AlInAs2", "film": "InGa3N4", "fit": 1}, "method": "One abrupt interface between two stoichiometric slabs in vacuum, at 0 K, with the film strained to the substrate. Indices are on the axes of each space group's standard setting. Each crystal was relaxed beforehand in r²SCAN+rVV10 in VASP. The learned potential PET-MAD ranked its faces and endings, and with D3 chose the arrangement, and but for magnetic metals and some other magnets set the film's thinning and inner displacements and each slab's far face, which DFT holds as they are. r²SCAN+rVV10 in our DFT code (PAW, 480 eV, dipole correction) relaxed up to 6 Å on each side of the interface, and the same atoms of each slab alone, for up to three pairs of endings. The values are those of the pair with the highest work of separation less the cost of its two cuts, which is the potential's less what the bare slabs gain in DFT. Band edges are those of the unstrained bulk crystals in HSE06, plus any spin–orbit shift from r²SCAN in VASP, lined up by the atoms' potentials in each slab's middle, and followed to the interface along any field there.", "check_against_measurements": {"summary": "The valence offsets were compared with published measurements on 103 pairs, whatever face was measured, and the conduction offsets on 40, many of them derived from measured gaps. They were 0.91 and 0.93 eV off (root mean square). Half of the valence offsets were within 0.38 eV, but 19 missed by over 1 eV, and the worst by 3.9 eV. Sorted afterwards, those with a face that is said to be made neutral by a partly filled plane, or with a warning of a field, did no better than predicting no change, and those with a gap of over 6 eV were about 1.2 eV off. The work and the dipole are unchecked. About a fifth of the library was added after this comparison: most of its magnets, ordered alloys and semimetals, every crystal of over 24 atoms, and those with Pr, Nd or a noble gas.", "properties": {"valence offset": {"bar": "missed, with a mean error in a change of 0.92 eV, against a bar of 0.35 and 1.76 for predicting no change", "least_change_taken_as_resolved": "0.95 eV"}, "conduction offset": {"bar": "missed, with a mean error in a change of 0.70 eV, against a bar of 0.35 and 1.42 for predicting no change", "least_change_taken_as_resolved": "0.95 eV"}}}, "known_limit": "Our DFT code often warns that a k-mesh, which is shifted off Γ, lacks the crystal's symmetry. For 107 bulk crystals with that warning, the HSE06 gaps were within 0.1 eV of VASP's. Its effect on the slabs is untested.", "warnings": ["Under this face, AlInAs₂'s ordered cell has planes with unlike shares of In and Al, where a random alloy's are alike. So its bare levels and the values belong to this ordering and ending, and needn't be the alloy's.", "AlInAs₂ is a small ordered cell, which stands for a crystal whose mixed atoms are usually disordered. Its gap and band edges may differ from a random one's by a few tenths of an eV.", "InGa₃N₄ is a small ordered cell, which stands for a crystal whose mixed atoms are usually disordered. Its gap and band edges may differ from a random one's by a few tenths of an eV.", "Nothing tests how far the two crystals would react in time, or whether this interface could be grown. Other faces, endings or oxygen contents can give very different values."], "caution": "Some of these results are doubtful; see the notes after them.", "substrate": {"formula": "AlInAs2", "space_group": "P-4m2", "lattice_lengths_A": [4.14, 4.14, 5.898], "face": "(100)", "cells_in_the_ending": 1, "outer_planes_before_relaxing": "AlAs, InAs at 2.1 Å", "on_the_relaxed_bare_face": "each element's outermost atom lies at a depth of 0.0 Å for As, 0.8 Å for Al and 2.2 Å for In", "hse06_gap_eV": 1.4, "r2scan_rvv10_gap_without_spin_orbit_coupling_eV": 1.22, "spin_orbit_coupling_included": true, "bare_ionisation_energy_eV": 5.45, "bare_electron_affinity_eV": 4.05}, "film": {"formula": "InGa3N4", "space_group": "Cm", "lattice_lengths_A": [12.058, 3.263, 5.677], "face": "(010)", "cells_in_the_ending": 1, "outer_planes_before_relaxing": "InGa₃N₄, InGa₃N₄ at 1.6 Å", "on_the_relaxed_bare_face": "each element's outermost atom lies at a depth of 0.0 Å for N, 0.1 Å for In and 0.4 Å for Ga", "note": "The lattice lengths are the unstrained crystal's, and the bare levels the strained film's.", "hse06_gap_eV": 2.19, "r2scan_rvv10_gap_without_spin_orbit_coupling_eV": 1.36, "spin_orbit_coupling_included": true, "bare_ionisation_energy_eV": 6.18, "bare_electron_affinity_eV": 3.99}, "fit": "2 cells of InGa₃N₄(010) on 5 of AlInAs₂(100), with [001] along [001], in 122.1 Å² and 344 atoms; the film is strained by +3.9% and −3.0% in the plane and −0.4% along its normal", "values": {"valence_offset_eV": -1.04, "conduction_offset_eV": -0.25, "work_of_separation_J_per_m2": 1.5, "shortest_distance_across_A": 1.83, "interface_dipole_eV": -0.31, "alignment": "staggered (type II), with the lower conduction edge in InGa₃N₄ and the higher valence edge in AlInAs₂"}, "standard_errors": {}, "definitions": {"valence_offset_eV": "The film's valence edge less the substrate's.", "conduction_offset_eV": "The film's conduction edge less the substrate's.", "work_of_separation_J_per_m2": "The energy to part the interface into two relaxed slabs, with the film still strained.", "shortest_distance_across_A": "The shortest distance between an atom of the substrate and one of the film.", "interface_dipole_eV": "How far joining raises the film's levels against the substrate's, from where a common vacuum level puts them."}, "search": ["the learned potential PET-MAD, with D3's dispersion, relaxed 32 placings of 2 pairs of endings, and has a work of separation of 1.53 J/m² for this one", "AlInAs₂ ends, before relaxing and in one cell of its face, in AlAs, InAs at 2.1 Å", "InGa₃N₄ ends, before relaxing and in one cell of its face, in InGa₃N₄, InGa₃N₄ at 1.6 Å", "AlInAs₂'s indices are on its ordered cell's axes, and its (100) is the (110) face of its parent zincblende", "InGa₃N₄'s indices are on its ordered cell's axes, and its (010) is the (11-20) face of its parent wurtzite"], "other_endings": ["in the same DFT with AlInAs₂ ending in InAs, AlAs at 2.1 Å, which ranks 0.40 J/m² behind: valence offset −0.91 eV, conduction offset −0.12 eV, dipole −0.06 eV and work of separation 1.10 J/m², with a bare ionisation energy of 5.33 eV for AlInAs₂ and N–As nearest across (its joined cell's furthest atom, of As, moved 0.71 Å)"], "bonding": "shortest distance across 1.83 Å (N–Al, the film's atom first); contacts within 1.17 times their covalent radii and 0.7 Å of both atoms' shortest: N–Al 4.1 per nm² at 1.83–1.90 Å, Ga–As 2.5 per nm² at 2.47–2.77 Å, In–As 1.6 per nm² at 2.61–2.68 Å", "structure": {"cell_A": [[0.0, 5.898, 0.0], [-20.699, 0.0, 0.0], [0.0, 0.0, 60.48]], "symbols": "In As Al As In As Al As In As Al As In As Al As In As Al As In As Al As In As Al As In As Al As In As Al As In As Al As In As Al As In As Al As In As Al As In As Al As In As Al As In As Al As In As Al As In As Al As In As Al As In As Al As In As Al As In As Al As In As Al As In As Al As In As Al As In As Al As In As Al As In As Al As In As Al As In As Al As In Ga Ga Ga N N N N In Ga Ga Ga N N N N In Ga Ga Ga N N N N In Ga Ga Ga N N N N In Ga Ga Ga N N N N In Ga Ga Ga N N N N In Ga Ga Ga N N N N In Ga Ga Ga N N N N In Ga Ga Ga N N N N In Ga Ga Ga N N N N In Ga Ga Ga N N N N In Ga Ga Ga N N N N In Ga Ga Ga N N N N In Ga Ga Ga N N N N In Ga Ga Ga N N N N In Ga Ga Ga N N N N In Ga Ga Ga N N N N In Ga Ga Ga N N N N In Ga Ga Ga N N N N In Ga Ga Ga N N N N In Ga Ga Ga N N N N In Ga Ga Ga N N N N In Ga Ga Ga N N N N In Ga Ga Ga N N N N In Ga Ga Ga N N N N In Ga Ga Ga N N N N In Ga Ga Ga N N N N In Ga Ga Ga N N N N", "substrate_atoms": 120, "positions_from_the_learned_potential_A": [[-16.56, 5.46, 7.93], [-14.49, 4.08, 7.28], [-14.49, 2.95, 9.46], [-16.56, 1.6, 9.52], [-16.55, 5.88, 11.62], [-14.49, 4.27, 11.58], [-14.49, 2.95, 13.66], [-16.56, 1.6, 13.66], [-16.56, 0.0, 15.73], [-14.49, 4.3, 15.73], [-14.49, 2.95, 17.8], [-16.56, 1.6, 17.8], [-16.56, 0.0, 19.87], [-14.49, 4.3, 19.87], [-14.49, 2.95, 21.94], [-16.56, 1.6, 21.94], [-16.56, 0.0, 24.01], [-14.49, 4.3, 24.01], [-14.44, 2.91, 26.06], [-16.58, 1.62, 26.03], [-16.57, 5.64, 27.83], [-14.43, 4.23, 28.16], [-14.87, 2.9, 30.18], [-16.65, 1.41, 29.78], [-12.42, 5.46, 7.93], [-10.35, 4.08, 7.28], [-10.35, 2.95, 9.46], [-12.42, 1.6, 9.52], [-12.42, 5.88, 11.62], [-10.35, 4.27, 11.58], [-10.35, 2.95, 13.66], [-12.42, 1.6, 13.66], [-12.42, 0.0, 15.73], [-10.35, 4.3, 15.73], [-10.35, 2.95, 17.8], [-12.42, 1.6, 17.8], [-12.42, 0.0, 19.87], [-10.35, 4.3, 19.87], [-10.35, 2.95, 21.94], [-12.42, 1.6, 21.94], [-12.42, 0.0, 24.01], [-10.35, 4.3, 24.01], [-10.35, 2.99, 26.09], [-12.39, 1.58, 26.11], [-12.42, 0.1, 28.28], [-10.29, 4.42, 28.13], [-10.44, 3.12, 30.17], [-12.41, 1.79, 30.34], [-8.28, 5.46, 7.93], [-6.21, 4.08, 7.28], [-6.21, 2.95, 9.46], [-8.28, 1.6, 9.52], [-8.28, 5.88, 11.62], [-6.21, 4.27, 11.58], [-6.21, 2.95, 13.66], [-8.28, 1.6, 13.66], [-8.28, 0.0, 15.73], [-6.21, 4.3, 15.73], [-6.21, 2.95, 17.8], [-8.28, 1.6, 17.8], [-8.28, 0.0, 19.87], [-6.21, 4.3, 19.87], [-6.21, 2.95, 21.94], [-8.28, 1.6, 21.94], [-8.28, 0.0, 24.01], [-6.21, 4.3, 24.01], [-6.19, 2.98, 26.12], [-8.27, 1.66, 26.1], [-8.21, 0.12, 28.19], [-6.2, 4.36, 28.22], [-5.99, 2.99, 30.26], [-8.25, 1.57, 30.45], [-4.14, 5.46, 7.93], [-2.07, 4.08, 7.28], [-2.07, 2.95, 9.46], [-4.14, 1.6, 9.52], [-4.14, 5.88, 11.62], [-2.07, 4.27, 11.58], [-2.07, 2.95, 13.66], [-4.14, 1.6, 13.66], [-4.14, 0.0, 15.73], [-2.07, 4.3, 15.73], [-2.07, 2.95, 17.8], [-4.14, 1.6, 17.8], [-4.14, 0.0, 19.87], [-2.07, 4.3, 19.87], [-2.07, 2.95, 21.94], [-4.14, 1.6, 21.94], [-4.14, 0.0, 24.01], [-2.07, 4.3, 24.01], [-2.13, 2.94, 26.07], [-4.15, 1.55, 26.11], [-4.02, 5.88, 28.23], [-2.05, 4.09, 28.24], [-0.23, 3.41, 29.87], [-4.03, 1.65, 30.22], [-0.0, 5.46, 7.93], [-18.63, 4.08, 7.28], [-18.63, 2.95, 9.46], [-20.7, 1.6, 9.52], [-20.69, 5.88, 11.62], [-18.63, 4.27, 11.58], [-18.63, 2.95, 13.66], [0.0, 1.6, 13.66], [0.0, 0.0, 15.73], [-18.63, 4.3, 15.73], [-18.63, 2.95, 17.8], [0.0, 1.6, 17.8], [0.0, 0.0, 19.87], [-18.63, 4.3, 19.87], [-18.63, 2.95, 21.94], [0.0, 1.6, 21.94], [0.0, 0.0, 24.01], [-18.63, 4.3, 24.01], [-18.63, 2.99, 26.13], [-0.01, 1.71, 25.96], [-0.15, 5.78, 27.7], [-18.82, 4.19, 28.37], [-18.7, 0.42, 30.44], [-0.25, 1.05, 30.04], [-11.16, 2.73, 53.05], [-13.81, 1.12, 52.75], [-16.38, 2.57, 52.77], [-8.65, 1.05, 52.69], [-13.19, 2.86, 52.98], [-15.59, 0.95, 53.2], [-7.87, 2.74, 52.86], [-10.43, 0.78, 53.05], [-16.25, 5.73, 51.55], [-8.5, 3.85, 51.41], [-11.12, 5.78, 51.48], [-13.72, 3.84, 51.42], [-8.01, 5.75, 51.35], [-10.42, 3.98, 51.51], [-13.1, 5.78, 51.41], [-15.66, 3.7, 51.4], [-11.08, 2.84, 49.82], [-13.68, 0.9, 49.75], [-16.31, 2.79, 49.76], [-8.58, 0.86, 49.74], [-13.21, 2.84, 49.77], [-15.61, 0.98, 49.84], [-7.94, 2.8, 49.76], [-10.53, 0.77, 49.8], [-16.27, 5.78, 48.17], [-8.5, 3.83, 48.17], [-11.13, 5.76, 48.17], [-13.76, 3.8, 48.17], [-8.04, 5.78, 48.17], [-10.41, 3.97, 48.17], [-13.11, 5.75, 48.17], [-15.7, 3.73, 48.17], [-11.1, 2.83, 46.54], [-13.67, 0.88, 46.55], [-16.3, 2.81, 46.54], [-8.58, 0.86, 46.55], [-13.22, 2.83, 46.55], [-15.59, 1.02, 46.54], [-7.93, 2.8, 46.55], [-10.53, 0.78, 46.54], [-16.27, 5.78, 44.92], [-8.5, 3.83, 44.92], [-11.13, 5.76, 44.92], [-13.76, 3.8, 44.92], [-8.04, 5.78, 44.92], [-10.41, 3.97, 44.92], [-13.11, 5.75, 44.92], [-15.7, 3.73, 44.92], [-11.1, 2.83, 43.29], [-13.67, 0.88, 43.3], [-16.3, 2.81, 43.29], [-8.58, 0.86, 43.3], [-13.22, 2.83, 43.3], [-15.59, 1.02, 43.29], [-7.93, 2.8, 43.3], [-10.53, 0.78, 43.29], [-16.27, 5.78, 41.67], [-8.5, 3.83, 41.67], [-11.13, 5.76, 41.67], [-13.76, 3.8, 41.67], [-8.04, 5.78, 41.67], [-10.41, 3.97, 41.67], [-13.11, 5.75, 41.67], [-15.7, 3.73, 41.67], [-11.1, 2.83, 40.04], [-13.67, 0.88, 40.05], [-16.3, 2.81, 40.04], [-8.58, 0.86, 40.05], [-13.22, 2.83, 40.05], [-15.59, 1.02, 40.04], [-7.93, 2.8, 40.05], [-10.53, 0.78, 40.04], [-16.27, 5.78, 38.42], [-8.5, 3.83, 38.42], [-11.13, 5.76, 38.42], [-13.76, 3.8, 38.42], [-8.04, 5.78, 38.42], [-10.41, 3.97, 38.42], [-13.11, 5.75, 38.42], [-15.7, 3.73, 38.42], [-11.1, 2.83, 36.79], [-13.67, 0.88, 36.8], [-16.3, 2.81, 36.8], [-8.58, 0.86, 36.8], [-13.22, 2.83, 36.8], [-15.59, 1.02, 36.8], [-7.93, 2.8, 36.8], [-10.53, 0.78, 36.8], [-16.27, 5.76, 35.15], [-8.51, 3.91, 35.25], [-11.12, 5.79, 35.17], [-13.74, 3.81, 35.27], [-8.04, 5.85, 35.14], [-10.42, 3.99, 35.13], [-13.1, 5.71, 35.26], [-15.69, 3.7, 35.11], [-11.0, 2.9, 33.43], [-13.68, 0.82, 33.68], [-16.25, 2.75, 33.47], [-8.54, 1.01, 33.57], [-13.09, 2.68, 33.77], [-15.59, 0.96, 33.47], [-7.96, 2.99, 33.54], [-10.47, 0.83, 33.51], [-15.98, 5.73, 31.72], [-8.49, 4.26, 32.14], [-11.33, 5.89, 31.96], [-13.65, 3.8, 32.41], [-7.86, 0.2, 31.88], [-10.34, 4.18, 31.72], [-13.13, 5.53, 32.29], [-15.45, 3.63, 31.83], [-0.81, 2.73, 53.05], [-3.46, 1.12, 52.75], [-6.03, 2.57, 52.77], [-19.0, 1.05, 52.69], [-2.84, 2.86, 52.98], [-5.24, 0.95, 53.2], [-18.22, 2.74, 52.86], [-0.08, 0.78, 53.05], [-5.9, 5.73, 51.55], [-18.85, 3.85, 51.41], [-0.77, 5.78, 51.48], [-3.37, 3.84, 51.42], [-18.36, 5.75, 51.35], [-0.07, 3.98, 51.51], [-2.76, 5.78, 51.41], [-5.31, 3.7, 51.4], [-0.73, 2.84, 49.82], [-3.34, 0.9, 49.75], [-5.96, 2.79, 49.76], [-18.93, 0.86, 49.74], [-2.86, 2.84, 49.77], [-5.26, 0.98, 49.84], [-18.29, 2.8, 49.76], [-0.18, 0.77, 49.8], [-5.92, 5.78, 48.17], [-18.85, 3.83, 48.17], [-0.78, 5.76, 48.17], [-3.41, 3.8, 48.17], [-18.39, 5.78, 48.17], [-0.06, 3.97, 48.17], [-2.76, 5.75, 48.17], [-5.35, 3.73, 48.17], [-0.75, 2.83, 46.54], [-3.32, 0.88, 46.55], [-5.95, 2.81, 46.54], [-18.93, 0.86, 46.55], [-2.87, 2.83, 46.55], [-5.24, 1.02, 46.54], [-18.28, 2.8, 46.55], [-0.18, 0.78, 46.54], [-5.92, 5.78, 44.92], [-18.85, 3.83, 44.92], [-0.78, 5.76, 44.92], [-3.41, 3.8, 44.92], [-18.39, 5.78, 44.92], [-0.06, 3.97, 44.92], [-2.76, 5.75, 44.92], [-5.35, 3.73, 44.92], [-0.75, 2.83, 43.29], [-3.32, 0.88, 43.3], [-5.95, 2.81, 43.29], [-18.93, 0.86, 43.3], [-2.87, 2.83, 43.3], [-5.24, 1.02, 43.29], [-18.28, 2.8, 43.3], [-0.18, 0.78, 43.29], [-5.92, 5.78, 41.67], [-18.85, 3.83, 41.67], [-0.78, 5.76, 41.67], [-3.41, 3.8, 41.67], [-18.39, 5.78, 41.67], [-0.06, 3.97, 41.67], [-2.76, 5.75, 41.67], [-5.35, 3.73, 41.67], [-0.75, 2.83, 40.04], [-3.32, 0.88, 40.05], [-5.95, 2.81, 40.04], [-18.93, 0.86, 40.05], [-2.87, 2.83, 40.05], [-5.24, 1.02, 40.04], [-18.28, 2.8, 40.05], [-0.18, 0.78, 40.04], [-5.92, 5.78, 38.42], [-18.85, 3.83, 38.42], [-0.78, 5.76, 38.42], [-3.41, 3.8, 38.42], [-18.39, 5.78, 38.42], [-0.06, 3.97, 38.42], [-2.76, 5.75, 38.42], [-5.35, 3.73, 38.42], [-0.75, 2.83, 36.79], [-3.32, 0.88, 36.8], [-5.95, 2.81, 36.8], [-18.93, 0.86, 36.8], [-2.87, 2.83, 36.8], [-5.24, 1.02, 36.8], [-18.28, 2.8, 36.8], [-0.18, 0.78, 36.8], [-5.92, 5.8, 35.15], [-18.87, 3.82, 35.23], [-0.79, 5.73, 35.19], [-3.4, 3.79, 35.2], [-18.39, 5.75, 35.19], [-0.09, 3.91, 35.05], [-2.76, 5.71, 35.24], [-5.36, 3.75, 35.17], [-0.82, 2.76, 33.39], [-3.38, 0.77, 33.61], [-5.98, 2.86, 33.56], [-18.92, 0.8, 33.58], [-2.9, 2.68, 33.6], [-5.3, 1.06, 33.51], [-18.25, 2.72, 33.54], [-0.15, 0.73, 33.54], [-5.62, 0.12, 31.63], [-18.96, 3.91, 32.27], [-0.96, 5.67, 32.03], [-3.57, 3.71, 32.11], [-18.22, 5.6, 32.07], [-0.06, 3.94, 31.67], [-2.77, 5.4, 32.27], [-5.51, 3.85, 31.89]], "relaxed_positions_A": [[-16.56, 5.46, 7.93], [-14.49, 4.08, 7.28], [-14.49, 2.95, 9.46], [-16.56, 1.6, 9.52], [-16.55, 5.88, 11.62], [-14.49, 4.27, 11.58], [-14.49, 2.95, 13.66], [-16.56, 1.6, 13.66], [-16.56, 0.0, 15.73], [-14.49, 4.3, 15.73], [-14.49, 2.95, 17.8], [-16.56, 1.6, 17.8], [-16.56, 0.0, 19.87], [-14.49, 4.3, 19.87], [-14.49, 2.95, 21.94], [-16.56, 1.6, 21.94], [-16.56, 0.0, 24.01], [-14.49, 4.3, 24.01], [-14.46, 2.91, 26.06], [-16.58, 1.58, 26.05], [-16.63, 5.58, 27.86], [-14.46, 4.21, 28.18], [-14.81, 2.83, 30.22], [-16.62, 1.35, 29.81], [-12.42, 5.46, 7.93], [-10.35, 4.08, 7.28], [-10.35, 2.95, 9.46], [-12.42, 1.6, 9.52], [-12.42, 5.88, 11.62], [-10.35, 4.27, 11.58], [-10.35, 2.95, 13.66], [-12.42, 1.6, 13.66], [-12.42, 0.0, 15.73], [-10.35, 4.3, 15.73], [-10.35, 2.95, 17.8], [-12.42, 1.6, 17.8], [-12.42, 0.0, 19.87], [-10.35, 4.3, 19.87], [-10.35, 2.95, 21.94], [-12.42, 1.6, 21.94], [-12.42, 0.0, 24.01], [-10.35, 4.3, 24.01], [-10.32, 3.04, 26.13], [-12.4, 1.64, 26.07], [-12.51, 0.16, 28.22], [-10.37, 4.58, 28.09], [-10.43, 3.21, 30.09], [-12.39, 1.75, 30.33], [-8.28, 5.46, 7.93], [-6.21, 4.08, 7.28], [-6.21, 2.95, 9.46], [-8.28, 1.6, 9.52], [-8.28, 5.88, 11.62], [-6.21, 4.27, 11.58], [-6.21, 2.95, 13.66], [-8.28, 1.6, 13.66], [-8.28, 0.0, 15.73], [-6.21, 4.3, 15.73], [-6.21, 2.95, 17.8], [-8.28, 1.6, 17.8], [-8.28, 0.0, 19.87], [-6.21, 4.3, 19.87], [-6.21, 2.95, 21.94], [-8.28, 1.6, 21.94], [-8.28, 0.0, 24.01], [-6.21, 4.3, 24.01], [-6.22, 3.01, 26.15], [-8.27, 1.64, 26.12], [-8.2, 0.2, 28.33], [-6.14, 4.43, 28.21], [-6.0, 2.99, 30.25], [-8.29, 2.06, 30.21], [-4.14, 5.46, 7.93], [-2.07, 4.08, 7.28], [-2.07, 2.95, 9.46], [-4.14, 1.6, 9.52], [-4.14, 5.88, 11.62], [-2.07, 4.27, 11.58], [-2.07, 2.95, 13.66], [-4.14, 1.6, 13.66], [-4.14, 0.0, 15.73], [-2.07, 4.3, 15.73], [-2.07, 2.95, 17.8], [-4.14, 1.6, 17.8], [-4.14, 0.0, 19.87], [-2.07, 4.3, 19.87], [-2.07, 2.95, 21.94], [-4.14, 1.6, 21.94], [-4.14, 0.0, 24.01], [-2.07, 4.3, 24.01], [-2.12, 2.93, 26.09], [-4.15, 1.59, 26.09], [-4.0, 5.92, 28.21], [-2.05, 4.06, 28.28], [-0.24, 3.34, 29.9], [-4.14, 1.48, 30.31], [-0.0, 5.46, 7.93], [-18.63, 4.08, 7.28], [-18.63, 2.95, 9.46], [-20.7, 1.6, 9.52], [-20.69, 5.88, 11.62], [-18.63, 4.27, 11.58], [-18.63, 2.95, 13.66], [0.0, 1.6, 13.66], [0.0, 0.0, 15.73], [-18.63, 4.3, 15.73], [-18.63, 2.95, 17.8], [0.0, 1.6, 17.8], [0.0, 0.0, 19.87], [-18.63, 4.3, 19.87], [-18.63, 2.95, 21.94], [0.0, 1.6, 21.94], [0.0, 0.0, 24.01], [-18.63, 4.3, 24.01], [-18.65, 2.93, 26.11], [-0.03, 1.66, 25.98], [-0.11, 5.71, 27.74], [-18.81, 4.08, 28.33], [-18.65, 0.44, 30.58], [-0.2, 0.97, 30.1], [-11.18, 2.56, 53.09], [-13.83, 0.96, 52.79], [-16.4, 2.41, 52.82], [-8.67, 0.89, 52.73], [-13.21, 2.7, 53.03], [-15.61, 0.79, 53.25], [-7.89, 2.58, 52.91], [-10.45, 0.62, 53.09], [-16.27, 5.56, 51.59], [-8.52, 3.68, 51.45], [-11.14, 5.62, 51.52], [-13.74, 3.67, 51.47], [-8.03, 5.58, 51.39], [-10.44, 3.81, 51.56], [-13.12, 5.61, 51.46], [-15.68, 3.54, 51.44], [-11.1, 2.68, 49.87], [-13.71, 0.74, 49.8], [-16.33, 2.62, 49.81], [-8.6, 0.7, 49.79], [-13.23, 2.68, 49.82], [-15.63, 0.82, 49.89], [-7.96, 2.64, 49.81], [-10.55, 0.61, 49.85], [-16.29, 5.62, 48.21], [-8.52, 3.67, 48.22], [-11.15, 5.6, 48.22], [-13.78, 3.64, 48.22], [-8.06, 5.61, 48.22], [-10.43, 3.8, 48.21], [-13.13, 5.58, 48.22], [-15.72, 3.56, 48.22], [-11.12, 2.67, 46.59], [-13.69, 0.72, 46.59], [-16.32, 2.65, 46.59], [-8.6, 0.69, 46.59], [-13.24, 2.67, 46.59], [-15.61, 0.85, 46.59], [-7.95, 2.63, 46.59], [-10.55, 0.62, 46.59], [-16.29, 5.62, 44.96], [-8.52, 3.67, 44.97], [-11.15, 5.6, 44.97], [-13.78, 3.64, 44.97], [-8.06, 5.61, 44.97], [-10.43, 3.8, 44.97], [-13.13, 5.58, 44.97], [-15.72, 3.56, 44.97], [-11.12, 2.67, 43.34], [-13.69, 0.72, 43.34], [-16.32, 2.65, 43.34], [-8.6, 0.69, 43.34], [-13.24, 2.67, 43.34], [-15.61, 0.85, 43.34], [-7.95, 2.63, 43.34], [-10.55, 0.62, 43.34], [-16.29, 5.62, 41.72], [-8.52, 3.67, 41.72], [-11.15, 5.6, 41.72], [-13.78, 3.64, 41.72], [-8.06, 5.61, 41.72], [-10.43, 3.8, 41.72], [-13.13, 5.58, 41.72], [-15.72, 3.56, 41.72], [-11.12, 2.67, 40.09], [-13.69, 0.72, 40.09], [-16.32, 2.65, 40.09], [-8.6, 0.69, 40.09], [-13.24, 2.67, 40.09], [-15.61, 0.85, 40.09], [-7.95, 2.63, 40.09], [-10.55, 0.62, 40.09], [-16.29, 5.62, 38.47], [-8.52, 3.67, 38.47], [-11.15, 5.6, 38.47], [-13.78, 3.64, 38.47], [-8.06, 5.61, 38.47], [-10.43, 3.8, 38.47], [-13.13, 5.58, 38.47], [-15.72, 3.56, 38.47], [-11.12, 2.67, 36.84], [-13.69, 0.72, 36.84], [-16.32, 2.65, 36.84], [-8.6, 0.69, 36.84], [-13.24, 2.67, 36.84], [-15.61, 0.85, 36.84], [-7.95, 2.63, 36.84], [-10.55, 0.62, 36.84], [-16.26, 5.62, 35.18], [-8.53, 3.69, 35.27], [-11.12, 5.6, 35.22], [-13.75, 3.65, 35.31], [-8.08, 5.62, 35.27], [-10.45, 3.8, 35.18], [-13.12, 5.56, 35.31], [-15.7, 3.55, 35.17], [-10.98, 2.71, 33.45], [-13.67, 0.69, 33.73], [-16.24, 2.63, 33.51], [-8.56, 0.67, 33.57], [-13.1, 2.55, 33.82], [-15.58, 0.84, 33.53], [-8.01, 2.62, 33.68], [-10.53, 0.64, 33.58], [-15.88, 5.64, 31.74], [-8.5, 3.82, 32.18], [-11.33, 5.72, 32.02], [-13.62, 3.68, 32.46], [-7.87, -0.37, 32.17], [-10.45, 4.01, 31.77], [-13.2, 5.45, 32.27], [-15.44, 3.51, 31.87], [-0.83, 2.56, 53.09], [-3.48, 0.96, 52.79], [-6.05, 2.41, 52.82], [-19.02, 0.89, 52.73], [-2.86, 2.7, 53.03], [-5.26, 0.79, 53.25], [-18.24, 2.58, 52.91], [-0.1, 0.62, 53.09], [-5.92, 5.56, 51.59], [-18.87, 3.68, 51.45], [-0.79, 5.62, 51.52], [-3.39, 3.67, 51.47], [-18.38, 5.58, 51.39], [-0.09, 3.81, 51.56], [-2.78, 5.61, 51.46], [-5.33, 3.54, 51.44], [-0.75, 2.68, 49.87], [-3.36, 0.74, 49.8], [-5.98, 2.62, 49.81], [-18.95, 0.7, 49.79], [-2.88, 2.68, 49.82], [-5.28, 0.82, 49.89], [-18.31, 2.64, 49.81], [-0.2, 0.61, 49.85], [-5.94, 5.62, 48.21], [-18.87, 3.67, 48.22], [-0.8, 5.6, 48.22], [-3.43, 3.64, 48.22], [-18.41, 5.61, 48.22], [-0.08, 3.8, 48.21], [-2.78, 5.58, 48.22], [-5.37, 3.56, 48.22], [-0.77, 2.67, 46.59], [-3.34, 0.72, 46.59], [-5.97, 2.65, 46.59], [-18.95, 0.69, 46.59], [-2.89, 2.67, 46.59], [-5.26, 0.85, 46.59], [-18.3, 2.63, 46.59], [-0.2, 0.62, 46.59], [-5.94, 5.62, 44.96], [-18.87, 3.67, 44.97], [-0.8, 5.6, 44.97], [-3.43, 3.64, 44.97], [-18.41, 5.61, 44.97], [-0.08, 3.8, 44.97], [-2.78, 5.58, 44.97], [-5.37, 3.56, 44.97], [-0.77, 2.67, 43.34], [-3.34, 0.72, 43.34], [-5.97, 2.65, 43.34], [-18.95, 0.69, 43.34], [-2.89, 2.67, 43.34], [-5.26, 0.85, 43.34], [-18.3, 2.63, 43.34], [-0.2, 0.62, 43.34], [-5.94, 5.62, 41.72], [-18.87, 3.67, 41.72], [-0.8, 5.6, 41.72], [-3.43, 3.64, 41.72], [-18.41, 5.61, 41.72], [-0.08, 3.8, 41.72], [-2.78, 5.58, 41.72], [-5.37, 3.56, 41.72], [-0.77, 2.67, 40.09], [-3.34, 0.72, 40.09], [-5.97, 2.65, 40.09], [-18.95, 0.69, 40.09], [-2.89, 2.67, 40.09], [-5.26, 0.85, 40.09], [-18.3, 2.63, 40.09], [-0.2, 0.62, 40.09], [-5.94, 5.62, 38.47], [-18.87, 3.67, 38.47], [-0.8, 5.6, 38.47], [-3.43, 3.64, 38.47], [-18.41, 5.61, 38.47], [-0.08, 3.8, 38.47], [-2.78, 5.58, 38.47], [-5.37, 3.56, 38.47], [-0.77, 2.67, 36.84], [-3.34, 0.72, 36.84], [-5.97, 2.65, 36.84], [-18.95, 0.69, 36.84], [-2.89, 2.67, 36.84], [-5.26, 0.85, 36.84], [-18.3, 2.63, 36.84], [-0.2, 0.62, 36.84], [-5.97, 5.64, 35.16], [-18.88, 3.68, 35.27], [-0.82, 5.58, 35.22], [-3.43, 3.62, 35.23], [-18.39, 5.6, 35.25], [-0.09, 3.76, 35.1], [-2.78, 5.55, 35.29], [-5.37, 3.58, 35.21], [-0.82, 2.65, 33.41], [-3.4, 0.62, 33.63], [-6.03, 2.69, 33.59], [-18.91, 0.68, 33.65], [-2.89, 2.53, 33.64], [-5.29, 0.9, 33.56], [-18.25, 2.61, 33.58], [-0.14, 0.61, 33.6], [-5.87, -0.03, 31.71], [-18.93, 3.82, 32.3], [-0.93, 5.56, 32.07], [-3.58, 3.58, 32.15], [-18.17, 5.51, 32.14], [-0.02, 3.83, 31.69], [-2.72, 5.24, 32.34], [-5.48, 3.69, 31.94]], "largest_force_eV_per_A": 0.047}, "notes_on_the_results": {"warnings": ["The joined cell has rearranged, moving an atom of Al in AlInAs₂ by 2.5 Å, and another search could end elsewhere."]}, "run_times": ["structure search with the learned potential PET-MAD and D3 (344 atoms): 812 s on 16 vCPUs (Intel Xeon).", "r²SCAN+rVV10 potentials and edges of a bulk crystal in our DFT code, 2 runs (4 to 8 atoms): 4 to 13 s each on 16 vCPUs (AMD EPYC).", "HSE06 band edges of a bulk crystal in our DFT code, 2 runs (4 to 8 atoms): 7 to 9 s each on 16 vCPUs (AMD EPYC, Intel Xeon).", "r²SCAN+rVV10 relaxation of a slab in our DFT code, 3 runs (344 atoms): 2,025 to 3,681 s each on 60 vCPUs (Intel Xeon).", "r²SCAN+rVV10 single point of a slab in our DFT code, 2 runs (344 atoms): 709 to 879 s each on 60 vCPUs (Intel Xeon).", "r²SCAN+rVV10 relaxation of a slab in our DFT code, 3 runs (120 to 224 atoms): 149 to 530 s each on 16 vCPUs (AMD EPYC, Intel Xeon).", "r²SCAN+rVV10 single point of a slab in our DFT code, 3 runs (120 to 224 atoms): 144 to 229 s each on 16 vCPUs (AMD EPYC)."]}